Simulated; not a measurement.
{"material": "P2₁/m Pt₆Si₅(001) on P2₁/m HfS₃(001)", "family": "metals on semiconductors and insulators", "design": {"substrate": "HfS3", "film": "Pt6Si5", "fit": 1}, "method": "One abrupt interface between two stoichiometric slabs in vacuum, at 0 K, with the film strained to the substrate. Indices are on the axes of each space group's standard setting. Each crystal was relaxed beforehand in r²SCAN+rVV10 in VASP. The learned potential PET-MAD ranked its faces and endings, and with D3 chose the arrangement, and but for magnetic metals and some other magnets set the film's thinning and inner displacements and each slab's far face, which DFT holds as they are. r²SCAN+rVV10 in our DFT code (PAW, 480 eV, dipole correction) relaxed up to 6 Å on each side of the interface, and the same atoms of each slab alone, for up to three pairs of endings. The values are those of the pair with the highest work of separation less the cost of its two cuts, which is the potential's less what the bare slabs gain in DFT. Band edges are those of the unstrained bulk crystals in HSE06, plus any spin–orbit shift from r²SCAN in VASP, lined up by the atoms' potentials in each slab's middle, and followed to the interface along any field there.", "check_against_measurements": {"summary": "The barriers were compared with published measurements on 249 pairs, whatever face was measured and with a pair's two barriers related by its measured gap, and were 0.45 eV off for electrons and 0.53 for holes (root mean square), with the largest misses on wide gaps. Their differences between two substrates under one metal beat predicting none, though for electrons only narrowly without the gaps of over 5 eV, but those between two metals on one substrate didn't: they were 0.44 eV off against 0.38, though 70% of those measured at 0.2 eV or more had the right sign. The works were compared with those of 62 pairs, mostly from liquid drops on ceramics or glass and then raised by 28% (the median by which the solid metals' calculated surface energies exceed their liquids' measured surface tensions), and were 0.76 J/m² too high on average, most of all on nitrides, SiC and diamond, and their differences were worse than predicting none (1.04 against 0.54 J/m²). The dipole is unchecked. Where two metals' barriers were calculated to differ by 0.65 eV or more, the measured difference was typically a third of that, so a ranking of metals is the calculation's, and may not hold in real contacts. The 25 electron barriers that were calculated at 0.6 eV or less, with 1.5 eV or more for holes, were 0.5 eV too low on average. About a fifth of the library was added after this comparison: most of its magnets, ordered alloys and semimetals, every crystal of over 24 atoms, and those with Pr, Nd or a noble gas. Eleven electron barriers with those metals, seven of them Cr's, were then 0.77 eV off, or 0.43 without Cr on BN, which was 2.2 eV too low. Three more were stopped unfinished.", "properties": {"electron barrier": {"bar": "missed, with an error in a change of substrate of 0.63 eV, against a bar of 0.40 and 1.31 for predicting no change", "least_change_taken_as_resolved": "0.65 eV"}, "hole barrier": {"bar": "missed, with an error in a change of substrate of 0.80 eV, against a bar of 0.40 and 1.71 for predicting no change", "least_change_taken_as_resolved": "0.8 eV"}}, "failed": {"a barrier's change between two metals on one substrate": "an error of 0.44 eV, against a bar of 0.40 and 0.38 for predicting no change", "work of separation": "an error in a change of 1.04 J/m², against a bar of 0.45 and 0.54 for predicting no change"}}, "known_limit": "Against measurements of liquid metals on crystals with a gap, this method's works of separation did worse than predicting no change. They are those of ideal, clean faces, and can be many times the measured ones, above all on diamond, SiC and nitrides.", "warnings": ["Nothing tests how far the two crystals would react in time, or whether this interface could be grown. Other faces, endings or oxygen contents can give very different values."], "caution": "Some of these results are doubtful; see the notes after them.", "substrate": {"formula": "HfS3", "space_group": "P2_1/m", "lattice_lengths_A": [5.096, 3.591, 8.996], "face": "(001)", "cells_in_the_ending": 1, "outer_planes_before_relaxing": "S₂, Hf at 1.6 Å, S at 2.5 Å", "on_the_relaxed_bare_face": "each element's outermost atom lies at a depth of 0.0 Å for S and 1.6 Å for Hf", "hse06_gap_eV": 1.94, "r2scan_rvv10_gap_without_spin_orbit_coupling_eV": 1.41, "spin_orbit_coupling_included": true, "bare_ionisation_energy_eV": 6.54, "bare_electron_affinity_eV": 4.6}, "film": {"formula": "Pt6Si5", "space_group": "P2_1/m", "lattice_lengths_A": [6.174, 3.518, 15.455], "face": "(001)", "cells_in_the_ending": 1, "outer_planes_before_relaxing": "Pt, PtSi at 0.4 Å, Si at 1.7 Å, PtSi at 2.6 Å", "on_the_relaxed_bare_face": "each element's outermost atom lies at a depth of 0.0 Å for Pt and 0.0 Å for Si", "note": "The lattice lengths are the unstrained crystal's, and the bare levels the strained film's.", "bare_work_function_eV": 5.18}, "fit": "5 cells of Pt₆Si₅(001) on 6 of HfS₃(001), with [100] along [1-10], in 109.8 Å² and 254 atoms; the film is strained by +1.0% and +0.1% in the plane and −0.2% along its normal", "values": {"electron_barrier_eV": 0.15, "hole_barrier_eV": 1.79, "work_of_separation_J_per_m2": 0.84, "shortest_distance_across_A": 2.33, "interface_dipole_eV": 0.43}, "standard_errors": {"electron_barrier_eV": 0.2, "hole_barrier_eV": 0.2, "interface_dipole_eV": 0.2}, "definitions": {"electron_barrier_eV": "The substrate's conduction edge less the Fermi level.", "hole_barrier_eV": "The Fermi level less the substrate's valence edge.", "work_of_separation_J_per_m2": "The energy to part the interface into two relaxed slabs, with the film still strained.", "shortest_distance_across_A": "The shortest distance between an atom of the substrate and one of the film.", "interface_dipole_eV": "How far joining raises the film's levels against the substrate's, from where a common vacuum level puts them.", "standard_errors": "Rough allowances for tied endings, a field in a slab, charge in r²SCAN's bands or a semimetal's gap on the k-mesh. They aren't statistical, and leave out the method's own error."}, "search": ["the learned potential PET-MAD, with D3's dispersion, relaxed 30 placings of 3 pairs of endings, and has a work of separation of 1.03 J/m² for this one", "HfS₃ ends, before relaxing and in one cell of its face, in S₂, Hf at 1.6 Å, S at 2.5 Å", "Pt₆Si₅ ends, before relaxing and in one cell of its face, in Pt, PtSi at 0.4 Å, Si at 1.7 Å, PtSi at 2.6 Å"], "other_endings": ["in the same DFT with Pt₆Si₅ ending in PtSi, Pt at 0.4 Å, Pt at 2.0 Å, PtSi at 2.3 Å, which ranks 0.06 J/m² behind: electron barrier 0.31 eV, hole barrier 1.63 eV, dipole +0.30 eV and work of separation 0.95 J/m², with a bare work function of 5.21 eV for Pt₆Si₅ and Si–S nearest across (its joined cell's furthest atom, of S, moved 0.64 Å; less sure, for the start of a reaction or of mixing)", "in the same DFT with Pt₆Si₅ ending in Si, PtSi at 0.8 Å, Pt₂ at 2.5 Å, which ranks 0.32 J/m² behind: electron barrier 0.43 eV, hole barrier 1.51 eV, dipole +0.16 eV and work of separation 0.67 J/m², with a bare work function of 5.18 eV for Pt₆Si₅ and Si–S nearest across (its joined cell's furthest atom, of Pt, moved 1.10 Å; less sure, for the start of a reaction or of mixing)"], "bonding": "shortest distance across 2.33 Å (Si–S, the film's atom first); contacts within 1.17 times their covalent radii and 0.7 Å of both atoms' shortest: Si–S 1.8 per nm² at 2.33–2.47 Å, Pt–S 6.4 per nm² at 2.37–2.60 Å", "structure": {"cell_A": [[3.591, 5.096, 0.0], [-14.364, 10.191, 0.0], [0.0, 0.0, 53.76]], "symbols": "S S Hf S S Hf S S S S Hf S S Hf S S S S Hf S S Hf S S S S Hf S S Hf S S S S Hf S S Hf S S S S Hf S S Hf S S S S Hf S S Hf S S S S Hf S S Hf S S S S Hf S S Hf S S S S Hf S S Hf S S S S Hf S S Hf S S S S Hf S S Hf S S S S Hf S S Hf S S S S Hf S S Hf S S S S Hf S S Hf S S S S Hf S S Hf S S S S Hf S S Hf S S S S Hf S S Hf S S Pt Si Pt Si Pt Si Pt Pt Si Si Pt Pt Si Si Pt Pt Si Pt Si Pt Si Pt Pt Si Pt Si Pt Si Pt Pt Si Si Pt Pt Si Si Pt Pt Si Pt Si Pt Si Pt Pt Si Pt Si Pt Si Pt Pt Si Si Pt Pt Si Si Pt Pt Si Pt Si Pt Si Pt Pt Si Pt Si Pt Si Pt Pt Si Si Pt Pt Si Si Pt Pt Si Pt Si Pt Si Pt Pt Si Pt Si Pt Si Pt Pt Si Si Pt Pt Si Si Pt Pt Si Pt Si Pt Si Pt", "substrate_atoms": 144, "positions_from_the_learned_potential_A": [[-13.46, 10.03, 7.1], [-9.88, 12.11, 7.11], [-8.08, 11.07, 8.66], [-11.67, 8.52, 9.56], [-9.88, 11.07, 10.5], [-9.87, 13.61, 11.4], [-8.08, 12.57, 12.95], [-11.67, 9.55, 12.96], [-9.87, 11.22, 16.0], [-9.87, 13.29, 16.02], [-8.08, 12.25, 17.57], [-11.67, 9.7, 18.47], [-9.87, 12.24, 19.42], [-13.47, 9.7, 20.32], [-11.67, 8.65, 21.87], [-8.08, 10.73, 21.88], [-9.87, 12.39, 24.92], [-9.87, 14.47, 24.94], [-11.67, 8.33, 26.48], [-8.05, 10.85, 27.48], [-9.86, 13.43, 28.34], [-9.82, 10.79, 29.3], [-11.83, 10.01, 31.0], [-8.04, 12.08, 30.71], [-6.28, 10.03, 7.1], [-6.29, 7.01, 7.11], [-4.49, 5.97, 8.66], [-4.49, 8.52, 9.56], [-6.29, 5.97, 10.5], [-6.28, 8.52, 11.4], [-4.49, 7.48, 12.95], [-4.49, 9.55, 12.96], [-6.28, 6.12, 16.0], [-6.28, 8.19, 16.02], [-4.49, 7.15, 17.57], [-4.49, 9.7, 18.47], [-6.28, 7.15, 19.42], [-6.28, 9.7, 20.32], [-4.49, 8.65, 21.87], [-4.49, 5.63, 21.88], [-6.28, 7.3, 24.92], [-6.28, 9.37, 24.94], [-4.49, 8.33, 26.48], [-4.54, 5.78, 27.41], [-6.27, 8.29, 28.33], [-6.3, 5.77, 29.31], [-4.48, 9.5, 30.68], [-4.44, 6.88, 30.82], [-9.87, 10.03, 7.1], [-9.88, 7.01, 7.11], [-8.08, 5.97, 8.66], [-8.08, 8.52, 9.56], [-6.29, 11.07, 10.5], [-9.87, 8.52, 11.4], [-8.08, 7.48, 12.95], [-8.08, 9.55, 12.96], [-6.28, 11.22, 16.0], [-9.87, 8.19, 16.02], [-8.08, 7.15, 17.57], [-8.08, 9.7, 18.47], [-9.87, 7.15, 19.42], [-9.87, 9.7, 20.32], [-8.08, 8.65, 21.87], [-4.49, 10.73, 21.88], [-9.87, 7.3, 24.92], [-9.87, 9.37, 24.94], [-8.08, 8.33, 26.48], [-8.09, 5.78, 27.45], [-9.88, 8.3, 28.38], [-6.24, 10.79, 29.33], [-7.95, 9.24, 30.87], [-7.97, 7.05, 30.88], [-6.28, 4.94, 7.1], [-2.7, 7.01, 7.11], [-0.9, 5.97, 8.66], [-4.49, 3.43, 9.56], [-2.69, 5.97, 10.5], [-2.69, 8.52, 11.4], [-0.9, 7.48, 12.95], [-4.49, 4.45, 12.96], [-2.69, 6.12, 16.0], [-2.69, 8.19, 16.02], [-0.9, 7.15, 17.57], [-4.49, 4.6, 18.47], [-2.69, 7.15, 19.42], [-6.28, 4.6, 20.32], [-4.49, 3.56, 21.87], [-0.9, 5.63, 21.88], [-2.69, 7.3, 24.92], [-2.69, 9.37, 24.94], [-4.49, 3.23, 26.48], [-0.91, 5.77, 27.35], [-2.69, 8.33, 28.32], [-2.72, 5.8, 29.17], [-4.44, 4.69, 30.85], [-0.91, 6.96, 30.52], [0.9, 4.94, 7.1], [0.89, 1.92, 7.11], [-11.67, 11.07, 8.66], [-11.67, 13.62, 9.56], [-13.47, 11.07, 10.5], [0.9, 3.42, 11.4], [-11.67, 12.57, 12.95], [2.69, 4.45, 12.96], [-13.47, 11.22, 16.0], [0.9, 3.1, 16.02], [-11.67, 12.25, 17.57], [2.69, 4.6, 18.47], [0.9, 2.05, 19.42], [0.9, 4.6, 20.32], [-11.67, 13.75, 21.87], [-11.67, 10.73, 21.88], [0.9, 2.2, 24.92], [0.9, 4.28, 24.94], [-11.67, 13.42, 26.48], [-11.6, 10.86, 27.42], [0.87, 3.26, 28.34], [-13.46, 10.92, 29.15], [2.68, 4.75, 30.61], [-11.66, 12.06, 30.58], [-2.69, 4.94, 7.1], [-2.7, 1.92, 7.11], [-0.9, 0.88, 8.66], [-0.9, 3.43, 9.56], [0.9, 5.97, 10.5], [-2.69, 3.42, 11.4], [-0.9, 2.38, 12.95], [-0.9, 4.45, 12.96], [0.9, 6.12, 16.0], [-2.69, 3.1, 16.02], [-0.9, 2.05, 17.57], [-0.9, 4.6, 18.47], [-2.69, 2.05, 19.42], [-2.69, 4.6, 20.32], [-0.9, 3.56, 21.87], [2.69, 5.63, 21.88], [-2.69, 2.2, 24.92], [-2.69, 4.28, 24.94], [-0.9, 3.23, 26.48], [-0.9, 0.71, 27.35], [-2.67, 3.25, 28.34], [0.89, 5.82, 29.15], [-0.98, 4.91, 30.92], [-0.95, 1.73, 30.88], [1.98, 3.79, 46.66], [-0.25, 0.63, 46.55], [-12.26, 11.08, 46.52], [-11.1, 12.74, 45.14], [2.78, 4.92, 44.22], [-12.72, 10.44, 44.31], [-11.15, 12.68, 42.72], [0.45, 1.62, 42.65], [2.63, 4.71, 41.8], [-12.09, 11.32, 40.95], [-10.76, 13.25, 39.98], [0.03, 0.99, 39.93], [1.36, 2.92, 38.97], [-13.37, 9.53, 38.12], [-11.13, 12.6, 37.27], [0.43, 1.6, 37.18], [1.89, 3.65, 35.71], [-9.96, 14.45, 35.69], [0.33, 1.38, 34.73], [1.51, 3.01, 33.48], [-10.53, 13.46, 33.51], [-12.66, 10.19, 33.25], [-0.89, 5.83, 46.66], [-3.12, 2.67, 46.55], [-0.77, 2.93, 46.52], [0.39, 4.59, 45.14], [-0.1, 6.96, 44.22], [-1.23, 2.29, 44.31], [0.34, 4.53, 42.72], [-2.42, 3.66, 42.65], [-0.24, 6.75, 41.8], [-0.6, 3.17, 40.95], [0.73, 5.09, 39.98], [-2.85, 3.03, 39.93], [-1.52, 4.95, 38.97], [-1.88, 1.37, 38.12], [0.28, 4.51, 37.27], [-2.47, 3.61, 37.2], [-0.99, 5.74, 35.62], [1.58, 6.27, 35.67], [-2.55, 3.49, 34.78], [-1.36, 5.03, 33.37], [0.97, 5.28, 33.56], [-1.35, 2.13, 33.18], [-3.76, 7.87, 46.66], [-5.99, 4.7, 46.55], [-3.65, 4.97, 46.52], [-2.49, 6.63, 45.14], [-2.97, 9.0, 44.22], [-4.11, 4.32, 44.31], [-2.53, 6.56, 42.72], [-5.3, 5.7, 42.65], [-3.12, 8.79, 41.8], [-3.48, 5.21, 40.95], [-2.14, 7.13, 39.98], [-5.72, 5.06, 39.93], [-4.39, 6.99, 38.97], [-4.75, 3.41, 38.12], [-2.58, 6.55, 37.24], [-5.35, 5.65, 37.18], [-3.86, 7.8, 35.57], [-1.34, 8.32, 35.63], [-5.48, 5.58, 34.73], [-4.29, 7.16, 33.31], [-1.94, 7.35, 33.48], [-4.22, 4.22, 33.19], [-6.64, 9.91, 46.66], [-8.86, 6.74, 46.55], [-6.52, 7.01, 46.52], [-5.36, 8.66, 45.14], [-5.84, 11.04, 44.22], [-6.98, 6.36, 44.31], [-5.4, 8.6, 42.72], [-8.17, 7.74, 42.65], [-5.99, 10.82, 41.8], [-6.35, 7.24, 40.95], [-5.01, 9.17, 39.98], [-8.59, 7.1, 39.93], [-7.26, 9.03, 38.97], [-7.62, 5.45, 38.12], [-5.45, 8.58, 37.24], [-8.17, 7.66, 37.21], [-6.67, 9.88, 35.53], [-4.2, 10.33, 35.62], [-8.26, 7.67, 34.83], [-7.24, 9.38, 33.27], [-4.87, 9.49, 33.1], [-7.16, 6.39, 33.2], [-9.51, 11.94, 46.66], [-11.74, 8.78, 46.55], [-9.39, 9.04, 46.52], [-8.23, 10.7, 45.14], [-8.72, 13.08, 44.22], [-9.85, 8.4, 44.31], [-8.28, 10.64, 42.72], [-11.04, 9.78, 42.65], [-8.86, 12.86, 41.8], [-9.22, 9.28, 40.95], [-7.89, 11.21, 39.98], [-11.47, 9.14, 39.93], [-10.14, 11.07, 38.97], [-10.49, 7.49, 38.12], [-8.32, 10.54, 37.28], [-11.1, 9.7, 37.26], [-9.42, 11.99, 35.67], [-7.01, 12.33, 35.77], [-11.12, 9.58, 34.93], [-9.94, 11.21, 33.55], [-7.72, 11.67, 32.92], [-9.91, 8.39, 33.35]], "relaxed_positions_A": [[-13.46, 10.03, 7.1], [-9.88, 12.11, 7.11], [-8.08, 11.07, 8.66], [-11.67, 8.52, 9.56], [-9.88, 11.07, 10.5], [-9.87, 13.61, 11.4], [-8.08, 12.57, 12.95], [-11.67, 9.55, 12.96], [-9.87, 11.22, 16.0], [-9.87, 13.29, 16.02], [-8.08, 12.25, 17.57], [-11.67, 9.7, 18.47], [-9.87, 12.24, 19.42], [-13.47, 9.7, 20.32], [-11.67, 8.65, 21.87], [-8.08, 10.73, 21.88], [-9.87, 12.39, 24.92], [-9.87, 14.47, 24.94], [-11.67, 8.33, 26.48], [-8.06, 10.85, 27.47], [-9.85, 13.42, 28.34], [-9.81, 10.8, 29.34], [-11.83, 9.99, 31.03], [-8.01, 12.07, 30.76], [-6.28, 10.03, 7.1], [-6.29, 7.01, 7.11], [-4.49, 5.97, 8.66], [-4.49, 8.52, 9.56], [-6.29, 5.97, 10.5], [-6.28, 8.52, 11.4], [-4.49, 7.48, 12.95], [-4.49, 9.55, 12.96], [-6.28, 6.12, 16.0], [-6.28, 8.19, 16.02], [-4.49, 7.15, 17.57], [-4.49, 9.7, 18.47], [-6.28, 7.15, 19.42], [-6.28, 9.7, 20.32], [-4.49, 8.65, 21.87], [-4.49, 5.63, 21.88], [-6.28, 7.3, 24.92], [-6.28, 9.37, 24.94], [-4.49, 8.33, 26.48], [-4.54, 5.77, 27.41], [-6.29, 8.29, 28.33], [-6.33, 5.77, 29.32], [-4.5, 9.48, 30.68], [-4.46, 6.9, 30.79], [-9.87, 10.03, 7.1], [-9.88, 7.01, 7.11], [-8.08, 5.97, 8.66], [-8.08, 8.52, 9.56], [-6.29, 11.07, 10.5], [-9.87, 8.52, 11.4], [-8.08, 7.48, 12.95], [-8.08, 9.55, 12.96], [-6.28, 11.22, 16.0], [-9.87, 8.19, 16.02], [-8.08, 7.15, 17.57], [-8.08, 9.7, 18.47], [-9.87, 7.15, 19.42], [-9.87, 9.7, 20.32], [-8.08, 8.65, 21.87], [-4.49, 10.73, 21.88], [-9.87, 7.3, 24.92], [-9.87, 9.37, 24.94], [-8.08, 8.33, 26.48], [-8.1, 5.78, 27.44], [-9.88, 8.3, 28.38], [-6.25, 10.79, 29.35], [-8.0, 9.27, 30.86], [-8.01, 7.07, 30.87], [-6.28, 4.94, 7.1], [-2.7, 7.01, 7.11], [-0.9, 5.97, 8.66], [-4.49, 3.43, 9.56], [-2.69, 5.97, 10.5], [-2.69, 8.52, 11.4], [-0.9, 7.48, 12.95], [-4.49, 4.45, 12.96], [-2.69, 6.12, 16.0], [-2.69, 8.19, 16.02], [-0.9, 7.15, 17.57], [-4.49, 4.6, 18.47], [-2.69, 7.15, 19.42], [-6.28, 4.6, 20.32], [-4.49, 3.56, 21.87], [-0.9, 5.63, 21.88], [-2.69, 7.3, 24.92], [-2.69, 9.37, 24.94], [-4.49, 3.23, 26.48], [-0.91, 5.77, 27.35], [-2.7, 8.33, 28.32], [-2.71, 5.81, 29.19], [-4.44, 4.69, 30.86], [-0.9, 6.95, 30.54], [0.9, 4.94, 7.1], [0.89, 1.92, 7.11], [-11.67, 11.07, 8.66], [-11.67, 13.62, 9.56], [-13.47, 11.07, 10.5], [0.9, 3.42, 11.4], [-11.67, 12.57, 12.95], [2.69, 4.45, 12.96], [-13.47, 11.22, 16.0], [0.9, 3.1, 16.02], [-11.67, 12.25, 17.57], [2.69, 4.6, 18.47], [0.9, 2.05, 19.42], [0.9, 4.6, 20.32], [-11.67, 13.75, 21.87], [-11.67, 10.73, 21.88], [0.9, 2.2, 24.92], [0.9, 4.28, 24.94], [-11.67, 13.42, 26.48], [-11.61, 10.86, 27.42], [0.87, 3.25, 28.33], [-13.45, 10.91, 29.18], [2.68, 4.69, 30.59], [-11.65, 12.09, 30.59], [-2.69, 4.94, 7.1], [-2.7, 1.92, 7.11], [-0.9, 0.88, 8.66], [-0.9, 3.43, 9.56], [0.9, 5.97, 10.5], [-2.69, 3.42, 11.4], [-0.9, 2.38, 12.95], [-0.9, 4.45, 12.96], [0.9, 6.12, 16.0], [-2.69, 3.1, 16.02], [-0.9, 2.05, 17.57], [-0.9, 4.6, 18.47], [-2.69, 2.05, 19.42], [-2.69, 4.6, 20.32], [-0.9, 3.56, 21.87], [2.69, 5.63, 21.88], [-2.69, 2.2, 24.92], [-2.69, 4.28, 24.94], [-0.9, 3.23, 26.48], [-0.9, 0.71, 27.35], [-2.68, 3.25, 28.33], [0.89, 5.8, 29.18], [-0.98, 4.89, 30.91], [-0.94, 1.71, 30.91], [1.97, 3.8, 46.68], [-0.26, 0.64, 46.57], [-12.28, 11.09, 46.53], [-11.11, 12.75, 45.15], [2.77, 4.94, 44.24], [-12.73, 10.45, 44.33], [-11.16, 12.69, 42.73], [0.44, 1.64, 42.66], [2.62, 4.72, 41.81], [-12.1, 11.33, 40.96], [-10.77, 13.26, 40.0], [0.02, 1.0, 39.95], [1.35, 2.93, 38.98], [-13.38, 9.54, 38.13], [-11.17, 12.62, 37.3], [0.41, 1.59, 37.2], [1.91, 3.71, 35.72], [-9.95, 14.45, 35.7], [0.33, 1.41, 34.76], [1.48, 3.06, 33.5], [-10.56, 13.52, 33.48], [-12.68, 10.24, 33.27], [-0.9, 5.84, 46.68], [-3.13, 2.68, 46.57], [-0.78, 2.94, 46.53], [0.38, 4.6, 45.15], [-0.11, 6.97, 44.24], [-1.24, 2.3, 44.33], [0.33, 4.54, 42.73], [-2.43, 3.67, 42.66], [-0.25, 6.76, 41.81], [-0.61, 3.18, 40.96], [0.72, 5.11, 40.0], [-2.86, 3.04, 39.95], [-1.53, 4.97, 38.98], [-1.89, 1.39, 38.13], [0.27, 4.51, 37.28], [-2.49, 3.61, 37.21], [-0.96, 5.81, 35.64], [1.58, 6.29, 35.69], [-2.56, 3.52, 34.8], [-1.36, 5.07, 33.42], [0.96, 5.34, 33.55], [-1.34, 2.18, 33.2], [-3.77, 7.88, 46.68], [-6.0, 4.72, 46.57], [-3.66, 4.98, 46.53], [-2.5, 6.64, 45.15], [-2.98, 9.01, 44.24], [-4.12, 4.34, 44.33], [-2.54, 6.58, 42.73], [-5.31, 5.71, 42.66], [-3.13, 8.8, 41.81], [-3.49, 5.22, 40.96], [-2.15, 7.15, 40.0], [-5.73, 5.08, 39.95], [-4.4, 7.01, 38.98], [-4.76, 3.42, 38.13], [-2.59, 6.54, 37.27], [-5.35, 5.65, 37.19], [-3.85, 7.85, 35.61], [-1.34, 8.34, 35.66], [-5.47, 5.61, 34.75], [-4.29, 7.23, 33.37], [-1.94, 7.39, 33.47], [-4.22, 4.25, 33.22], [-6.65, 9.92, 46.68], [-8.87, 6.76, 46.57], [-6.53, 7.02, 46.53], [-5.37, 8.68, 45.15], [-5.85, 11.05, 44.24], [-6.99, 6.37, 44.33], [-5.41, 8.61, 42.73], [-8.18, 7.75, 42.66], [-6.0, 10.84, 41.81], [-6.36, 7.26, 40.96], [-5.02, 9.18, 40.0], [-8.6, 7.12, 39.95], [-7.27, 9.04, 38.98], [-7.63, 5.46, 38.13], [-5.47, 8.58, 37.26], [-8.2, 7.66, 37.22], [-6.63, 9.94, 35.55], [-4.18, 10.35, 35.66], [-8.23, 7.68, 34.85], [-7.21, 9.38, 33.32], [-4.85, 9.53, 33.12], [-7.14, 6.42, 33.22], [-9.52, 11.96, 46.68], [-11.75, 8.79, 46.57], [-9.4, 9.06, 46.53], [-8.24, 10.72, 45.15], [-8.73, 13.09, 44.24], [-9.86, 8.41, 44.33], [-8.29, 10.65, 42.73], [-11.05, 9.79, 42.66], [-8.87, 12.88, 41.81], [-9.23, 9.29, 40.96], [-7.9, 11.22, 40.0], [-11.48, 9.15, 39.95], [-10.15, 11.08, 38.98], [-10.5, 7.5, 38.13], [-8.3, 10.53, 37.28], [-11.1, 9.72, 37.26], [-9.46, 11.96, 35.72], [-7.04, 12.38, 35.77], [-11.12, 9.63, 34.92], [-9.98, 11.27, 33.56], [-7.72, 11.66, 33.03], [-9.89, 8.41, 33.38]], "largest_force_eV_per_A": 0.043}, "notes_on_the_results": {"warnings": ["The Fermi level has reached r²SCAN's own conduction band, whose carriers hold it back, so the barriers are less sure. The edges are read just behind the relaxed atoms.", "The crystals have begun to react or mix, and the values include that. These atoms have lost at least half of their shortest bonds to their own crystal, and are bonded to the other: 1 S of HfS₃ (from S to Si)."]}, "run_times": ["structure search with the learned potential PET-MAD and D3 (254 atoms): 698 s on 16 vCPUs (AMD EPYC).", "r²SCAN+rVV10 potentials and edges of a bulk crystal in our DFT code (8 atoms): 7 s on 16 vCPUs (Intel Xeon).", "HSE06 band edges of a bulk crystal in our DFT code (8 atoms): 13 s on 16 vCPUs (Intel Xeon).", "r²SCAN+rVV10 relaxation of a slab in our DFT code, 3 runs (254 atoms): 914 to 2,881 s each on 60 vCPUs (AMD EPYC).", "r²SCAN+rVV10 single point of a slab in our DFT code, 3 runs (254 atoms): 365 to 726 s each on 60 vCPUs (AMD EPYC, Intel Xeon).", "r²SCAN+rVV10 relaxation of a slab in our DFT code, 4 runs (110 to 144 atoms): 368 to 573 s each on 16 vCPUs (Intel Xeon).", "r²SCAN+rVV10 single point of a slab in our DFT code, 4 runs (110 to 144 atoms): 160 to 338 s each on 16 vCPUs (Intel Xeon)."]}